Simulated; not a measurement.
{"property": "nucleation of a metal on a surface: a small cluster, flat against heaped", "metal": "Mo", "atoms": 5, "substrate": "Al(111)", "series": ["Mo clusters on Al(111), by the number of atoms", "Clusters of 5 atoms on Al(111), by the metal", "Clusters of 5 Mo atoms, by the substrate"], "slab": "The slab was cut from the bulk crystal, and its lowest 32 atoms are held. Its cell has 64 atoms.", "method": "Plane-wave PAW DFT, with a dipole correction, a 3×3 k-mesh and 0.15 eV of Gaussian smearing, from which the energies are extrapolated to none. r²SCAN+rVV10 (cutoff 450 eV) chose the structures. RPBE (420 eV) and PBEsol (420 eV) relaxed those again wherever they give a value, with no wider search. Each of these has its own lattice constant. In the DFT code each final energy had a search for lower electronic states with collinear spins, which doesn't try every magnetic order. There is no spin–orbit, zero-point or thermal term, and no vibrations were calculated. The free atom is in each method's lowest state, which needn't be the real atom's.", "search": "The learned potentials PET-MAD-S v1.6.0 and PET-OMat-S v1.0.0 (with D3) relaxed 200 random, grown and altered starts, and any that split or came within 4.3 Å of its periodic image was dropped. r²SCAN+rVV10 at 450 eV on a 2×2 k-mesh shifted off Γ began to relax 18 of their low structures, and went on with 9, of which 3 had the full settings. A potential also chose some of the relaxations' steps, but every structure here ends on DFT's own forces (at most 0.06 eV/Å, or 0.08 in the other relaxed methods).", "definitions": "A cluster is heaped if an atom sits on top of others, or stands over 1.2 Å above one and clearly further from the slab, so an upright one counts. Any other is called flat, and can be tilted, puckered or even three-dimensional. Either may be a saddle. One under which a bond of the slab has parted counts apart, as reacted. Reactions, alloying and defects weren't searched for. But for their difference, the energies are of the lower of flat and heaped, and a positive binding is a gain.", "known_errors": "This method missed our own marks against measurements. In r²SCAN+rVV10, dimers' binding on metals had a median error of 47% (0.09 eV; always guessing the measured median gives 34%), too strong in 6 of 14, with the right sign in 10 of 11 changes over 0.1 eV. Lone atoms' binding, nearly all on metals, had a median error of 26% (0.53 eV; always guessing the measured median gives 15%), too strong in 21 of 26, with the right sign in 48 of 62 changes over 0.1 eV. Whether the flat cluster of six is the lower gave the observed wetting in 50 of 59 pairs, and wrongly said 'wets' in 9 and 'does not wet' in 0, while guessing that metals alone are wetted gets 50. No nitride, silica or passivated face was among these. A search of twice the effort from another seed, on 25 random pairs of this sort, ended over 0.1 eV lower for 8 of 129 structures and as much higher for 1 (by at most 1.2 eV, or 11% of that one's binding against free atoms). It found 6 forms that the first hadn't, and missed 3. With a denser mesh (and a metal one layer thicker) or a wider sheet, the binding per atom of 12 clusters of four against free atoms moved by at most 0.09 eV (2%). Heaped less flat moved by at most 0.11 eV (10% of its mean size), but for one case whose new search missed the lowest heap, by 2.0 eV.", "doubts": ["Some of these results are doubtful; see the notes after them."], "energies_eV": {"heaped less flat, for the whole cluster (positive if flat is lower)": {"r²SCAN+rVV10": 0.11, "PBEsol": 0.02}, "binding per atom, against lone adatoms": {"r²SCAN+rVV10": 1.44, "RPBE": 1.39, "PBEsol": 1.6}, "binding of the last atom, against a lone adatom": {"r²SCAN+rVV10": 1.79, "RPBE": 1.69, "PBEsol": 1.97}, "energy per atom over the bulk metal": {"r²SCAN+rVV10": 1.96, "RPBE": 1.61, "PBEsol": 1.87}, "binding per atom, against free atoms": {"r²SCAN+rVV10": 4.03, "RPBE": 4.04, "PBEsol": 5.25}, "binding against two clusters, of 3 and 2 atoms": {"r²SCAN+rVV10": 1.74, "RPBE": 1.46, "PBEsol": 1.73}}, "agreement_on_the_sign": {"heaped less flat, for the whole cluster (positive if flat is lower)": "too close to tell, as a value is within 0.05 eV of zero", "binding per atom, against lone adatoms": "all 3 methods agree"}, "changes_of_form": ["In RPBE the heaped cluster reacted with the surface."], "reacted_over_the_lowest_intact_in_r²SCAN+rVV10_eV": -2.43, "structures_in_r²SCAN+rVV10": {"surface_cell_ang": [[11.28, 0.0], [5.64, 9.77]], "flat": {"shape": "planar", "raised_atoms": 0, "distances_between_neighbours_ang": [2.27, 2.29, 2.39, 2.54, 2.76, 2.87, 2.89], "each_atom's_nearest_in_the_slab_ang": ["Al 2.56, Al 2.61, Al 2.82, Al 2.86", "Al 2.55, Al 2.68, Al 2.93, Al 2.93", "Al 2.58, Al 2.62, Al 2.76", "Al 2.60, Al 2.73, Al 2.75", "Al 2.54, Al 2.63, Al 2.71, Al 2.76"], "heights_over_the_clean_slab's_highest_atom_but_H_ang": [1.94, 1.97, 1.94, 2.08, 1.91], "largest_move_of_a_slab_atom_but_H_ang": 0.92, "atoms'_Hirshfeld_moments_muB": [-0.1, 0.6, -0.2, 0.4, -0.3], "moment_of_the_cell_muB": 0.3, "work_function_eV": 4.0, "binding_within_the_cluster_lifted_off_and_frozen_eV": 8.81, "binding_of_that_frozen_cluster_to_the_slab_eV": 11.31, "distance_to_its_periodic_image_ang": 6.4, "atoms_from_its_middle_ang": ["Mo -0.68 -0.76 -0.03", "Mo -0.19 2.09 0.00", "Mo -2.29 1.21 -0.03", "Mo 1.62 -0.13 0.11", "Mo 1.54 -2.41 -0.06"], "nearest_slab_atoms_ang": ["Al 1.93 -3.82 -2.13", "Al -0.93 1.07 -2.22", "Al 0.60 -1.21 -2.20", "Al 1.85 1.40 -1.98", "Al -2.54 -1.15 -1.82", "Al -3.89 1.30 -2.10", "Al 0.47 3.77 -1.97", "Al 3.35 -1.23 -1.69", "Al -2.26 3.55 -1.48", "Al -0.83 -3.36 -1.11"]}, "heaped": {"shape": "three-dimensional", "raised_atoms": 1, "distances_between_neighbours_ang": [2.3, 2.34, 2.44, 2.56, 2.58, 2.65, 2.69, 2.79], "each_atom's_nearest_in_the_slab_ang": ["Al 2.52, Al 2.55, Al 2.78, Al 2.83", "Al 2.57, Al 2.66, Al 2.83, Al 2.85", "Al 2.57, Al 2.61, Al 2.78, Al 2.78", "Al 2.53, Al 2.59, Al 2.83, Al 2.86", "Al 3.54"], "heights_over_the_clean_slab's_highest_atom_but_H_ang": [1.8, 1.98, 1.92, 1.85, 3.5], "largest_move_of_a_slab_atom_but_H_ang": 0.73, "atoms'_Hirshfeld_moments_muB": [0.0, 0.0, 0.0, 0.0, 0.0], "moment_of_the_cell_muB": 0.0, "work_function_eV": 3.82, "binding_within_the_cluster_lifted_off_and_frozen_eV": 9.57, "binding_of_that_frozen_cluster_to_the_slab_eV": 10.45, "distance_to_its_periodic_image_ang": 7.7, "atoms_from_its_middle_ang": ["Mo -0.32 -1.79 -0.41", "Mo 0.60 1.74 -0.23", "Mo -1.85 0.43 -0.29", "Mo 1.77 -0.53 -0.36", "Mo -0.20 0.14 1.29"], "nearest_slab_atoms_ang": ["Al -2.10 -1.59 -2.19", "Al 2.51 1.02 -2.22", "Al 1.23 -1.99 -2.43", "Al -0.19 0.37 -2.25", "Al -3.37 0.84 -2.37", "Al 1.05 3.36 -2.29", "Al -1.59 2.84 -1.65", "Al -0.42 -4.08 -1.98", "Al 3.82 -1.62 -1.97"]}, "reacted": {"shape": "three-dimensional", "distances_between_neighbours_ang": [2.29, 2.46, 2.47, 2.5, 2.57, 2.86, 2.98], "each_atom's_nearest_in_the_slab_ang": ["Al 2.53, Al 2.63, Al 2.73, Al 2.76", "Al 2.68, Al 2.87", "Al 2.58, Al 2.59, Al 2.63, Al 2.81, Al 2.90", "Al 2.58, Al 2.84", "Al 2.71, Al 2.72, Al 2.72, Al 2.75, Al 2.75, Al 2.76"], "heights_over_the_clean_slab's_highest_atom_but_H_ang": [1.96, 2.02, 1.75, 2.04, -0.12], "slab_bonds_parted": {"Al–Al": 16}, "largest_move_of_a_slab_atom_but_H_ang": 3.42, "atoms'_Hirshfeld_moments_muB": [0.1, 0.0, 0.0, 0.1, 0.0], "moment_of_the_cell_muB": 0.1, "work_function_eV": 4.02, "distance_to_its_periodic_image_ang": 7.5, "atoms_from_its_middle_ang": ["Mo 1.10 1.50 0.43", "Mo 1.16 -0.97 0.49", "Mo -1.31 1.95 0.22", "Mo -1.08 -0.52 0.51", "Mo 0.13 -1.95 -1.65"], "nearest_slab_atoms_ang": ["Al 1.65 0.38 -1.78", "Al -1.22 0.45 -1.87", "Al 0.13 2.83 -1.75", "Al 0.52 4.05 0.60", "Al -2.87 3.04 -1.59", "Al 1.53 -2.77 -3.83", "Al -1.31 -2.75 -3.82", "Al 1.47 -4.32 -1.49", "Al -2.62 -1.91 -1.44", "Al 0.17 -0.39 -3.91", "Al 2.87 2.99 -1.06", "Al -1.29 -4.34 -1.50", "Al 2.98 -2.00 -1.48", "Al -3.72 0.57 -0.59"]}}, "lone_adatom": {"binding_against_the_free_atom_eV": {"r²SCAN+rVV10": 2.59, "RPBE": 2.66, "PBEsol": 3.65}, "in_r²SCAN+rVV10": {"each_atom's_nearest_in_the_slab_ang": ["Al 2.50, Al 2.50, Al 2.71, Al 2.81"], "heights_over_the_clean_slab's_highest_atom_but_H_ang": [1.76], "largest_move_of_a_slab_atom_but_H_ang": 0.34, "atoms'_Hirshfeld_moments_muB": [2.8], "moment_of_the_cell_muB": 2.9, "work_function_eV": 3.83}}, "free_atom's_unpaired_electrons": {"r²SCAN+rVV10": 6.0, "RPBE": 6.0, "PBEsol": 6.0}, "bulk_metal_cohesive_energy_eV": {"r²SCAN+rVV10": 5.99, "RPBE": 5.65, "PBEsol": 7.12}, "clean_slab_in_r²SCAN+rVV10": {"work_function_eV": 4.14}, "other_runs": "Those of the lone adatom, the clean slab and the other references are in this pair's record of two atoms, and each smaller cluster's in its own.", "notes_on_the_results": {"doubts": ["With 2, 3, 4 and 5 Mo a reacted structure lies lower in r²SCAN+rVV10, so the intact ones that the energies use are only metastable."]}, "run_times": ["search for a cluster's structures on the learned potential PET-MAD-S v1.6.0 (69 atoms): 747 s on 8 vCPUs (AMD EPYC).", "search for a cluster's structures on the learned potential PET-OMat-S v1.0.0 (69 atoms): 295 s on 8 vCPUs (Intel Xeon).", "r²SCAN+rVV10 points of a first look at a cluster (first steps chosen on PET-MAD-S v1.6.0, corrected to them), in the DFT code, 10 runs (69 atoms): 126 to 369 s each on 8 vCPUs (AMD EPYC, Intel Xeon).", "r²SCAN+rVV10 points of a first look at a cluster (first steps chosen on PET-OMat-S v1.0.0, corrected to them), in the DFT code, 8 runs (69 atoms): 202 to 983 s each on 8 vCPUs (AMD EPYC, Intel Xeon).", "r²SCAN+rVV10 points that relax a cluster (first steps chosen on PET-OMat-S v1.0.0, corrected to them), in the DFT code, 2 runs (69 atoms): 106 to 179 s each on 8 vCPUs (AMD EPYC).", "r²SCAN+rVV10 points that relax a cluster (first steps chosen on PET-MAD-S v1.6.0, corrected to them), in the DFT code, 5 runs (69 atoms): 60 to 740 s each on 8 vCPUs (AMD EPYC, Intel Xeon).", "r²SCAN+rVV10 points that relax a cluster, with the search for lower states (first steps chosen on PET-OMat-S v1.0.0, corrected to them), in the DFT code, 2 runs (69 atoms): 628 to 945 s each on 16 vCPUs (Intel Xeon).", "r²SCAN+rVV10 points that relax a cluster, with the search for lower states (first steps chosen on PET-MAD-S v1.6.0, corrected to them), in the DFT code (69 atoms): 371 s on 16 vCPUs (Intel Xeon).", "RPBE points that relax a cluster, with the search for lower states (first steps chosen on PET-OMat-S v1.0.0, corrected to them), in the DFT code (69 atoms): 320 s on 16 vCPUs (AMD EPYC).", "PBEsol points that relax a cluster, with the search for lower states (first steps chosen on PET-OMat-S v1.0.0, corrected to them), in the DFT code (69 atoms): 207 s on 16 vCPUs (AMD EPYC).", "r²SCAN+rVV10 single points of a cluster lifted off its slab, with the search for lower states, in the DFT code, 2 runs (5 atoms): 251 to 283 s each on 8 vCPUs (AMD EPYC).", "RPBE points that relax a cluster, with the search for lower states (first steps chosen on PET-MAD-S v1.6.0, corrected to them), in the DFT code (69 atoms): 324 s on 16 vCPUs (Intel Xeon).", "PBEsol points that relax a cluster, with the search for lower states (first steps chosen on PET-MAD-S v1.6.0, corrected to them), in the DFT code (69 atoms): 379 s on 16 vCPUs (Intel Xeon)."]}